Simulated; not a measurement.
{"formula": "Rb2AuVSe4", "space_group": "Fddd", "property": "orbital make-up of the electronic states", "method": {"name": "r²SCAN+rVV10, with Löwdin's projections of the states", "program": "our DFT code", "known_error": "In our tests on 61 crystals, our DFT code and VASP agreed within 0.05 eV on a centre and 1 point on a share nine times in ten, but another choice of orbitals often changes a share by 10 to 60% of itself, and typically moves a centre by 0.1 eV, or by 0.3 for an early metal's d and 0.7 for a metal's p."}, "notes": ["Our DFT code projects the states on free atoms' orbitals, made orthogonal by Löwdin's method, and our own script averages over energy, so counts and shares are approximate.", "A shell's centre is the mean energy of the middle 80% of its filled states, over all its element's atoms, and its marks are the means around their 10% and 90% points. Its count includes its share of the bonds, so a formally empty shell has one too.", "Energies are from the valence-band top, and states are counted down to −12 eV, or −17 for Rb 4p, V 3d and Se 4p. A shell may have gaps between its marks, so its centre is a mean and needn't be a level. Weight in a distant band can pull a mark far out, and the centre too.", "The shares of the highest filled and the lowest empty state are means over any states that are degenerate with them. Those within 0.3 eV can differ, since a flatter band nearby can outweigh that state.", "The rest of the states lies in shells that aren't named, such as most elements' outer s, or in no orbital, as between the atoms. Most metals' empty p shells aren't projected on, so their neighbours' counts and shares take in part of that weight.", "These states are calculated without spin–orbit coupling, which would split Au 5d, Rb 4p and Se 4p.", "The remaining notes are on the crystal's structure and ground state.", "The gap in r²SCAN+rVV10 is typically 20 to 30% too narrow, by our tests."], "structure": {"origin_choice": 2, "cell": {"a": 5.84, "b": 13.711, "c": 23.723}, "sites": [["Rb", "16g", 0.125, 0.125, 0.4422], ["Au", "8a", 0.125, 0.125, 0.125], ["V", "8b", 0.125, 0.125, 0.625], ["Se", "32h", 0.088, 0.2745, 0.9332]], "relaxed_in": "r²SCAN+rVV10", "starting_structure": "a guess, made by putting other elements into another crystal's structure, and relaxing or resizing it with learned potentials"}, "values": {"filled_shells": {"Rb 4p": {"electrons_per_atom": 6.0, "centre_eV": -10.86, "lower_mark_eV": -11.0, "upper_mark_eV": -10.8}, "Au 5d": {"electrons_per_atom": 9.5, "centre_eV": -3.91, "lower_mark_eV": -4.9, "upper_mark_eV": -1.3}, "V 3d": {"electrons_per_atom": 3.8, "centre_eV": -2.39, "lower_mark_eV": -5.5, "upper_mark_eV": -1.4}, "Se 4p": {"electrons_per_atom": 4.7, "centre_eV": -2.4, "lower_mark_eV": -4.6, "upper_mark_eV": -0.6}}, "shares_within_0.3_eV_of_the_valence_band_top_percent": {"Se 4p": 80, "Au 5d": 16, "V 3d": 1, "the rest": 3}, "shares_within_0.3_eV_of_the_conduction_band_bottom_percent": {"V 3d": 67, "Se 4p": 25, "Au 5d": 2, "the rest": 6}, "shares_of_the_highest_filled_state_percent": {"Se 4p": 81, "Au 5d": 16, "the rest": 2}, "shares_of_the_lowest_empty_state_percent": {"V 3d": 71, "Se 4p": 17, "Au 5d": 1, "the rest": 11}}, "ground_state": {"method": "r²SCAN+rVV10", "program": "our DFT code", "energy_above_hull_meV_per_atom": 5, "magnetic_order": "none"}, "notes_on_the_results": {"notes": ["The highest energy at which Rb 4p holds most of the states is −10.73 eV, and the next band begins 5.20 eV above that."]}, "run_times": {"this_property": ["Our DFT code, r²SCAN+rVV10 single point with density of states (16 atoms, 5×5×5 k-mesh, 11×11×11 k-mesh for the density of states): 94 s on 16 vCPUs (Intel Xeon)."]}}